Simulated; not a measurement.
{"formula": "PtVTe2", "space_group": "P2_1/c", "property": "magnetic ground state among collinear orders", "method": {"name": "r²SCAN+rVV10", "program": "dft", "known_error": "On metals of V to Ni other than oxides and halides in our tests, it told rightly whether a magnet has a net moment or is an antiferromagnet in 82 of 96, made strong magnets' net moments 14% too large on average, and gave moments to 13 of 22 that have no magnetic order. Its competing phases and elements may have used any of our builds. Put on one zero, their energies agreed within 0.13 meV per atom in nine of ten, but about one magnetic run in fifty ended in another state."}, "notes": ["The moments are spins alone, and a site's is that within a sphere whose radius is about 0.4 of its atom's shortest bond.", "A label such as Te1 counts that element's sites, in the structure's order.", "The values with spin–orbit coupling rest on a further run, with no atom moved and the spins started along c. All the others leave it out.", "Plain r²SCAN's moments in the antiferromagnetic metals that we tested were about right where the measured ones are large, but 1 to 2 μB too high where those are about 2 μB or less. Plain r²SCAN also gives moments, small or large, to many metals that have no magnetic order."], "caution": "Some of these results are doubtful; see the notes after them.", "values": {"magnetic_order": "antiferromagnetic", "kind_of_order_is_decided_in_this_method": true, "net_moment_μB_per_formula_unit": 0.0, "site_moments_μB": {"Pt": [0.04, -0.04], "V": [1.69, -1.69], "Te1": [0.08, -0.08], "Te2": [0.06, -0.06]}, "with_spin_orbit": {"sizes_of_spin_moments_μB": {"V": 1.69}}, "without_it_on_the_same_k_points": {"sizes_of_spin_moments_μB": {"V": 1.69}}, "list_of_orders": [{"order": "the ground state's order (spins opposed in none of the V–V pairs at 3.21 Å, all at 3.33 Å and none at 7.02 Å)", "energy_meV_per_magnetic_atom": -30}, {"order": "spins opposed in none of the V–V pairs at 3.21 Å, all at 3.33 Å and all at 7.02 Å", "energy_meV_per_magnetic_atom": -29}, {"order": "spins opposed in all of the V–V pairs at 3.21 Å, all at 3.33 Å and all at 7.02 Å", "energy_meV_per_magnetic_atom": -9.4}, {"order": "spins opposed in none of the V–V pairs at 3.21 Å, none at 3.33 Å and all at 7.02 Å", "energy_meV_per_magnetic_atom": -7.9}, {"order": "parallel spins", "energy_meV_per_magnetic_atom": 0}]}, "structure": {"cell": {"a": 8.288, "b": 6.38, "c": 7.918, "beta": 114.88}, "sites": [["Pt", "4e", 0.119, 0.1525, 0.0541], ["V", "4e", 0.0345, 0.529, 0.8206], ["Te", "4e", 0.221, 0.7255, 0.1571], ["Te", "4e", 0.3289, 0.2276, 0.4039]], "relaxed_in": "r²SCAN+rVV10", "starting_structure": "a guess, made by putting other elements into a known structure and scaling its cell"}, "ground_state": {"method": "r²SCAN+rVV10", "program": "dft", "energy_above_hull_meV_per_atom": 155}, "notes_on_the_results": {"notes": ["By their coarse meshes of k-points, the list's energies can be several meV off.", "Spins are parallel out to 3.15 Å, and opposed in all of the V–V pairs at 3.35 Å. The spins form alternating (010) layers, 3.2 Å apart.", "This is the lowest state found from 14 collinear starts. The list's distances and energies, per V, are from rougher runs with fewer k-points, on the structure relaxed from parallel spins. With the two compared states relaxed and with the full k-points, this state lies 36 meV per V below parallel spins. The list leaves out further states, from −6.8 up."]}}